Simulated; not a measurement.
{"material": "P6₃/mcm Sc₅Si₃(10-10) on P6₃/m Si₃N₄(10-10)", "family": "metals on semiconductors and insulators", "design": {"substrate": "Si3N4", "film": "Sc5Si3", "fit": 1}, "method": "One abrupt interface between two stoichiometric slabs in vacuum, at 0 K, with the film strained to the substrate. Indices are on the axes of each space group's standard setting. Each crystal was relaxed beforehand in r²SCAN+rVV10 in VASP. The learned potential PET-MAD ranked its faces and endings, and with D3 chose the arrangement, and but for magnetic metals and some other magnets set the film's thinning and inner displacements and each slab's far face, which DFT holds as they are. r²SCAN+rVV10 in our DFT code (PAW, 480 eV, dipole correction) relaxed up to 6 Å on each side of the interface, and the same atoms of each slab alone, for up to three pairs of endings. The values are those of the pair with the highest work of separation less the cost of its two cuts, which is the potential's less what the bare slabs gain in DFT. Band edges are those of the unstrained bulk crystals in HSE06, plus any spin–orbit shift from r²SCAN in VASP, lined up by the atoms' potentials in each slab's middle, and followed to the interface along any field there.", "check_against_measurements": {"summary": "The barriers were compared with published measurements on 249 pairs, whatever face was measured and with a pair's two barriers related by its measured gap, and were 0.45 eV off for electrons and 0.53 for holes (root mean square), with the largest misses on wide gaps. Their differences between two substrates under one metal beat predicting none, though for electrons only narrowly without the gaps of over 5 eV, but those between two metals on one substrate didn't: they were 0.44 eV off against 0.38, though 70% of those measured at 0.2 eV or more had the right sign. The works were compared with those of 62 pairs, mostly from liquid drops on ceramics or glass and then raised by 28% (the median by which the solid metals' calculated surface energies exceed their liquids' measured surface tensions), and were 0.76 J/m² too high on average, most of all on nitrides, SiC and diamond, and their differences were worse than predicting none (1.04 against 0.54 J/m²). The dipole is unchecked. Where two metals' barriers were calculated to differ by 0.65 eV or more, the measured difference was typically a third of that, so a ranking of metals is the calculation's, and may not hold in real contacts. The 25 electron barriers that were calculated at 0.6 eV or less, with 1.5 eV or more for holes, were 0.5 eV too low on average. About a fifth of the library was added after this comparison: most of its magnets, ordered alloys and semimetals, every crystal of over 24 atoms, and those with Pr, Nd or a noble gas. Eleven electron barriers with those metals, seven of them Cr's, were then 0.77 eV off, or 0.43 without Cr on BN, which was 2.2 eV too low. Three more were stopped unfinished.", "properties": {"electron barrier": {"bar": "missed, with an error in a change of substrate of 0.63 eV, against a bar of 0.40 and 1.31 for predicting no change", "least_change_taken_as_resolved": "0.65 eV"}, "hole barrier": {"bar": "missed, with an error in a change of substrate of 0.80 eV, against a bar of 0.40 and 1.71 for predicting no change", "least_change_taken_as_resolved": "0.8 eV"}}, "failed": {"a barrier's change between two metals on one substrate": "an error of 0.44 eV, against a bar of 0.40 and 0.38 for predicting no change", "work of separation": "an error in a change of 1.04 J/m², against a bar of 0.45 and 0.54 for predicting no change"}}, "known_limit": "Against measurements of liquid metals on crystals with a gap, this method's works of separation did worse than predicting no change. They are those of ideal, clean faces, and can be many times the measured ones, above all on diamond, SiC and nitrides.", "warnings": ["Nothing tests how far the two crystals would react in time, or whether this interface could be grown. Other faces, endings or oxygen contents can give very different values."], "caution": "Some of these results are doubtful; see the notes after them.", "substrate": {"formula": "Si3N4", "space_group": "P6_3/m", "lattice_lengths_A": [7.597, 7.597, 2.903], "face": "(10-10)", "cells_in_the_ending": 1, "outer_planes_before_relaxing": "Si, N₃ at 0.6 Å, Si at 1.1 Å, Si at 1.5 Å", "on_the_relaxed_bare_face": "each element's outermost atom lies at a depth of 0.0 Å for N and 0.1 Å for Si", "hse06_gap_eV": 5.79, "r2scan_rvv10_gap_without_spin_orbit_coupling_eV": 4.97, "spin_orbit_coupling_included": false, "bare_ionisation_energy_eV": 7.53, "bare_electron_affinity_eV": 1.74}, "film": {"formula": "Sc5Si3", "space_group": "P6_3/mcm", "lattice_lengths_A": [7.882, 7.882, 5.826], "face": "(10-10)", "cells_in_the_ending": 1, "outer_planes_before_relaxing": "Sc₂, Sc₂ at 0.6 Å, Si₂ at 1.0 Å, Si₂ at 2.5 Å", "on_the_relaxed_bare_face": "each element's outermost atom lies at a depth of 0.0 Å for Sc and 0.8 Å for Si", "note": "The lattice lengths are the unstrained crystal's, and the bare levels the strained film's.", "bare_work_function_eV": 3.08}, "fit": "1 cell of Sc₅Si₃(10-10) on 2 of Si₃N₄(10-10), with [0001] along [0001], in 44.1 Å² and 116 atoms; the film is strained by −0.4% and −3.6% in the plane and +1.2% along its normal", "values": {"electron_barrier_eV": 3.05, "hole_barrier_eV": 2.74, "work_of_separation_J_per_m2": 3.85, "shortest_distance_across_A": 2.22, "interface_dipole_eV": -1.71}, "standard_errors": {}, "definitions": {"electron_barrier_eV": "The substrate's conduction edge less the Fermi level.", "hole_barrier_eV": "The Fermi level less the substrate's valence edge.", "work_of_separation_J_per_m2": "The energy to part the interface into two relaxed slabs, with the film still strained.", "shortest_distance_across_A": "The shortest distance between an atom of the substrate and one of the film.", "interface_dipole_eV": "How far joining raises the film's levels against the substrate's, from where a common vacuum level puts them."}, "search": ["the learned potential PET-MAD, with D3's dispersion, relaxed 30 placings of 3 pairs of endings, and has a work of separation of 3.89 J/m² for this one", "Si₃N₄ ends, before relaxing and in one cell of its face, in Si, N₃ at 0.6 Å, Si at 1.1 Å, Si at 1.5 Å", "Sc₅Si₃ ends, before relaxing and in one cell of its face, in Sc₂, Sc₂ at 0.6 Å, Si₂ at 1.0 Å, Si₂ at 2.5 Å"], "other_endings": ["in the same DFT with Sc₅Si₃ ending in Si₂, Sc₂ at 0.4 Å, Sc₂ at 1.0 Å, Sc₂Si₂ at 2.7 Å, which ranks 1.17 J/m² behind: electron barrier 2.72 eV, hole barrier 3.07 eV, dipole +0.20 eV and work of separation 2.70 J/m², with a bare work function of 4.66 eV for Sc₅Si₃ and Si–N nearest across (its joined cell's furthest atom, of Sc, moved 1.10 Å; less sure, for states deep in a bare slab's gap)", "in the same DFT with Sc₅Si₃ ending in Sc₂Si₂, Sc₂ at 1.6 Å, Sc₂ at 2.3 Å, Si₂ at 2.7 Å, which ranks 1.20 J/m² behind: electron barrier 3.48 eV, hole barrier 2.31 eV, dipole −1.87 eV and work of separation 2.65 J/m², with a bare work function of 3.34 eV for Sc₅Si₃ and Sc–N nearest across (its joined cell's furthest atom, of Sc, moved 1.22 Å; less sure, for states deep in a bare slab's gap, a rearranged joined cell and the start of a reaction or of mixing)"], "bonding": "shortest distance across 2.22 Å (Sc–N, the film's atom first); contacts within 1.17 times their covalent radii and 0.7 Å of both atoms' shortest: Sc–N 13.6 per nm² at 2.22–2.71 Å, Sc–Si 13.6 per nm² at 2.70–2.95 Å", "structure": {"cell_A": [[5.805, 0.0, 0.0], [0.0, 7.597, 0.0], [0.0, 0.0, 44.8]], "symbols": "Si N N N Si Si N N Si Si N N N Si Si N N N Si Si N N Si Si N N N Si Si N N N Si Si N N Si Si N N N Si Si N N N Si Si N N Si Si N N N Si Si N N N Si Si N N Si Si N N N Si Si N N N Si Si N N Si Si N N N Si Sc Sc Si Si Sc Sc Sc Sc Si Si Si Si Sc Sc Sc Sc Sc Sc Si Si Sc Sc Sc Sc Si Si Si Si Sc Sc Sc Sc", "substrate_atoms": 84, "positions_from_the_learned_potential_A": [[0.72, 7.37, 6.74], [2.18, 3.79, 6.56], [2.18, 6.57, 6.68], [0.73, 1.39, 6.86], [2.18, 2.33, 7.27], [2.18, 5.01, 7.63], [0.73, 5.27, 8.59], [2.18, 2.35, 9.02], [0.73, 2.41, 9.97], [0.72, 5.4, 10.33], [2.18, 6.23, 10.77], [0.73, 1.01, 10.98], [0.73, 3.8, 10.99], [2.18, 0.22, 11.48], [0.73, 3.58, 12.71], [2.18, 7.6, 13.19], [2.18, 2.78, 13.21], [0.73, 5.17, 13.41], [2.18, 6.0, 13.86], [2.18, 1.38, 14.24], [0.73, 1.41, 15.18], [2.18, 6.19, 15.59], [0.73, 6.22, 16.53], [0.73, 1.59, 16.91], [2.18, 2.43, 17.36], [0.73, 4.82, 17.56], [0.73, 0.0, 17.58], [2.18, 4.01, 18.06], [0.73, 7.38, 19.29], [2.18, 3.77, 19.77], [2.18, 6.57, 19.77], [0.73, 1.34, 20.08], [2.18, 2.2, 20.51], [2.18, 5.16, 20.76], [0.72, 5.19, 21.69], [2.18, 2.47, 22.25], [0.71, 2.57, 23.2], [0.76, 5.43, 23.38], [2.18, 6.37, 23.69], [0.72, 1.14, 24.26], [0.74, 3.95, 24.26], [2.18, 0.23, 24.62], [3.63, 7.37, 6.74], [5.08, 3.79, 6.56], [5.08, 6.57, 6.68], [3.63, 1.39, 6.86], [5.08, 2.33, 7.27], [5.08, 5.01, 7.63], [3.63, 5.27, 8.59], [5.08, 2.35, 9.02], [3.63, 2.41, 9.97], [3.63, 5.4, 10.33], [5.08, 6.23, 10.77], [3.63, 1.01, 10.98], [3.63, 3.8, 10.99], [5.08, 0.22, 11.48], [3.63, 3.58, 12.71], [5.08, 7.6, 13.19], [5.08, 2.78, 13.21], [3.63, 5.17, 13.41], [5.08, 6.0, 13.86], [5.08, 1.38, 14.24], [3.63, 1.41, 15.18], [5.08, 6.19, 15.59], [3.63, 6.22, 16.53], [3.63, 1.59, 16.91], [5.08, 2.43, 17.36], [3.63, 4.82, 17.56], [3.63, 0.0, 17.58], [5.08, 4.01, 18.06], [3.63, 7.38, 19.29], [5.08, 3.77, 19.76], [5.08, 6.57, 19.77], [3.63, 1.34, 20.08], [5.08, 2.2, 20.49], [5.08, 5.16, 20.76], [3.63, 5.19, 21.69], [5.08, 2.47, 22.23], [3.64, 2.57, 23.2], [3.59, 5.44, 23.38], [5.08, 6.25, 23.85], [3.63, 1.14, 24.23], [3.61, 3.95, 24.26], [5.08, 0.23, 24.63], [5.06, 2.13, 38.23], [2.14, 6.28, 38.24], [5.05, 7.07, 38.17], [2.15, 1.33, 38.16], [5.06, 5.14, 36.49], [2.15, 3.26, 36.49], [0.7, 0.4, 35.92], [3.6, 0.4, 35.92], [2.15, 5.69, 35.55], [5.05, 2.71, 35.54], [5.06, 6.5, 34.03], [2.15, 1.9, 34.02], [0.7, 4.2, 33.62], [3.6, 4.2, 33.62], [2.15, 7.07, 33.0], [5.05, 1.33, 33.0], [5.05, 6.19, 31.33], [2.15, 2.21, 31.33], [5.05, 3.41, 31.33], [2.15, 4.98, 31.33], [5.03, 1.32, 29.71], [2.13, 7.06, 29.68], [0.71, 4.14, 29.0], [3.61, 4.27, 29.0], [2.23, 1.93, 28.64], [5.13, 6.47, 28.64], [5.0, 2.7, 27.28], [2.11, 5.67, 27.14], [0.72, 0.5, 26.91], [3.62, 0.36, 26.94], [2.19, 3.33, 25.85], [5.09, 4.94, 25.83]], "relaxed_positions_A": [[0.72, 7.37, 6.74], [2.18, 3.79, 6.56], [2.18, 6.57, 6.68], [0.73, 1.39, 6.86], [2.18, 2.33, 7.27], [2.18, 5.01, 7.63], [0.73, 5.27, 8.59], [2.18, 2.35, 9.02], [0.73, 2.41, 9.97], [0.72, 5.4, 10.33], [2.18, 6.23, 10.77], [0.73, 1.01, 10.98], [0.73, 3.8, 10.99], [2.18, 0.22, 11.48], [0.73, 3.58, 12.71], [2.18, 7.6, 13.19], [2.18, 2.78, 13.21], [0.73, 5.17, 13.41], [2.18, 6.0, 13.86], [2.18, 1.38, 14.24], [0.73, 1.41, 15.18], [2.18, 6.19, 15.59], [0.73, 6.22, 16.53], [0.73, 1.59, 16.91], [2.18, 2.43, 17.36], [0.73, 4.82, 17.56], [0.73, 0.0, 17.58], [2.18, 4.01, 18.06], [0.73, 7.38, 19.29], [2.18, 3.78, 19.77], [2.18, 6.57, 19.77], [0.73, 1.35, 20.04], [2.17, 2.21, 20.49], [2.18, 5.17, 20.78], [0.72, 5.21, 21.72], [2.16, 2.46, 22.22], [0.71, 2.5, 23.2], [0.77, 5.39, 23.43], [2.18, 6.29, 23.79], [0.71, 1.09, 24.27], [0.76, 3.87, 24.26], [2.21, 0.2, 24.66], [3.63, 7.37, 6.74], [5.08, 3.79, 6.56], [5.08, 6.57, 6.68], [3.63, 1.39, 6.86], [5.08, 2.33, 7.27], [5.08, 5.01, 7.63], [3.63, 5.27, 8.59], [5.08, 2.35, 9.02], [3.63, 2.41, 9.97], [3.63, 5.4, 10.33], [5.08, 6.23, 10.77], [3.63, 1.01, 10.98], [3.63, 3.8, 10.99], [5.08, 0.22, 11.48], [3.63, 3.58, 12.71], [5.08, 7.6, 13.19], [5.08, 2.78, 13.21], [3.63, 5.17, 13.41], [5.08, 6.0, 13.86], [5.08, 1.38, 14.24], [3.63, 1.41, 15.18], [5.08, 6.19, 15.59], [3.63, 6.22, 16.53], [3.63, 1.59, 16.91], [5.08, 2.43, 17.36], [3.63, 4.82, 17.56], [3.63, 0.0, 17.58], [5.08, 4.01, 18.06], [3.63, 7.38, 19.29], [5.08, 3.78, 19.76], [5.08, 6.57, 19.77], [3.63, 1.36, 20.05], [5.08, 2.21, 20.48], [5.08, 5.17, 20.78], [3.64, 5.2, 21.72], [5.1, 2.46, 22.2], [3.64, 2.51, 23.15], [3.61, 5.39, 23.43], [5.09, 6.18, 23.94], [3.62, 1.05, 24.06], [3.64, 3.87, 24.24], [5.01, 0.22, 24.7], [4.99, 1.97, 38.28], [2.07, 6.12, 38.29], [4.98, 6.91, 38.22], [2.08, 1.17, 38.22], [4.99, 4.99, 36.54], [2.08, 3.1, 36.54], [0.63, 0.25, 35.97], [3.53, 0.25, 35.97], [2.08, 5.53, 35.6], [4.98, 2.56, 35.59], [4.99, 6.35, 34.08], [2.08, 1.74, 34.07], [0.63, 4.04, 33.67], [3.53, 4.05, 33.67], [2.08, 6.91, 33.05], [4.98, 1.18, 33.05], [4.98, 6.04, 31.38], [2.08, 2.05, 31.38], [4.98, 3.26, 31.38], [2.08, 4.83, 31.38], [4.9, 1.11, 29.77], [1.99, 6.97, 29.75], [0.63, 3.78, 29.08], [3.53, 4.32, 29.04], [2.41, 1.84, 28.58], [5.35, 6.26, 28.6], [4.65, 2.5, 27.37], [1.73, 5.55, 27.32], [0.66, 0.59, 26.94], [3.55, -0.08, 27.08], [2.25, 3.32, 25.88], [5.14, 4.64, 25.84]], "largest_force_eV_per_A": 0.061}, "notes_on_the_results": {"warnings": ["Alone, the slab of Si₃N₄ has states deep in its gap, as a face that isn't fully reconstructed does. Its bare levels, the dipole and the work may therefore be far from a real surface's, and so may the line-up where the crystals hardly bond."]}, "run_times": ["structure search with the learned potential PET-MAD and D3 (116 atoms): 519 s on 16 vCPUs (AMD EPYC).", "r²SCAN+rVV10 potentials and edges of a bulk crystal in our DFT code (14 atoms): 7 s on 16 vCPUs (AMD EPYC).", "HSE06 band edges of a bulk crystal in our DFT code (14 atoms): 12 s on 16 vCPUs (AMD EPYC).", "r²SCAN+rVV10 relaxation of a slab in our DFT code, 7 runs (32 to 116 atoms): 28 to 378 s each on 16 vCPUs (AMD EPYC, Intel Xeon).", "r²SCAN+rVV10 single point of a slab in our DFT code, 7 runs (32 to 116 atoms): 18 to 257 s each on 16 vCPUs (AMD EPYC, Intel Xeon)."]}